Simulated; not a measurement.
{"formula": "Ti6NiGe2", "space_group": "P-62m", "property": "Bader charges", "method": {"name": "r²SCAN, with Bader's analysis of the density", "program": "our DFT code", "known_error": "In our tests on over 100 crystals, our DFT code's and VASP's mean charges of an element differed by 0.01 e in the median, and by about 0.3 e at most, in perchlorates, where our DFT code's match a calculation with all the electrons."}, "notes": ["A Bader charge is not an oxidation state: in a salt it's usually smaller, and in an alloy it also counts how the atoms share the space.", "Our own script averages the atoms' charges, and gives any maximum of the density on a bond between two like atoms of a non-metal or metalloid to those atoms.", "Electrons between the atoms, as in an electride, count as an atom's unless the density has a maximum there.", "The remaining notes are on the crystal's structure and ground state.", "r²SCAN can give a metal moments that are too large, or that the real one lacks, and can choose the wrong order."], "values": {"mean_charges_e": {"Ti": 1.03, "Ni": -2.3, "Ge": -1.93}, "mean_basin_volumes_Å3": {"Ti": 12.3, "Ni": 20.8, "Ge": 23.7}}, "structure": {"cell": {"a": 7.081, "c": 3.27}, "sites": [["Ti", "3f", 0.4045, 0, 0], ["Ti", "3g", 0.7469, 0, 0.5], ["Ni", "1a", 0, 0, 0], ["Ge", "2d", "1/3", "2/3", 0.5]], "relaxed_in": "r²SCAN", "starting_structure": "a guess, made by putting other elements into a known structure and scaling its cell"}, "ground_state": {"method": "r²SCAN", "program": "our DFT code", "energy_above_hull_meV_per_atom": 0, "magnetic_order": "antiferromagnetic"}, "run_times": {"this_property": ["Our DFT code, r²SCAN single point with Bader charges (18 atoms, 512 k-points, spin-polarised): 2.2 min on 16 vCPUs (AMD EPYC)."]}}